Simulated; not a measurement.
{"subject": "a clean grain boundary", "material": "NiAl (CsCl type)", "boundary": "Σ31 (651)[-111] symmetric tilt boundary", "method": "Plane-wave PAW DFT in our DFT code, at 0 K, without vibrations or spin–orbit coupling. The cell is a periodic bicrystal of 140 atoms, with two equivalent boundaries about 13 Å apart. r²SCAN relaxed its atoms (to 0.01 eV/Å, from a shaken start in place of the program's test for saddles) and its third vector, with the other two held at r²SCAN's bulk lattice. The boundary's energy is the bicrystal's excess over the perfect crystal, on the same k-points in the plane. The work of separation is the energy to part one boundary into two faces in the same repeat, so it has no plastic work and no larger reconstruction. The faces are as the cut leaves them, and may keep part of the boundary. r²SCAN relaxed the faces on a coarser mesh, and their energy is on the bicrystal's. The values in PBEsol and RPBE are single points on r²SCAN's structures, scaled evenly to each method's own bulk volume. The bicrystal's mesh has 54 k-points, a Gaussian smearing of 0.15 eV is extrapolated to none, and the smooth cutoff's middle is 480 eV in r²SCAN, 450 eV in PBEsol and 450 eV in RPBE. The search for lower electronic states was on for these energies.", "search": "Potentials only proposed the structures. 4,074 trials, many with annealing, varied the grains' slide and the boundary's number of atoms, in one coincidence cell alone, at the crystal's own composition. Most ran on the learned potential NEP89, and the learned potential PET-MAD ranked the best. The first two searches, which were independent, ended on the same energy. r²SCAN relaxed 3 candidates, and this is the lowest that ended soundly, or the simplest within 0.003 J/m² plus 0.7% of it. The cut is the weakest that the potential found among 108 flat and wavy ones.", "lab_check": "Our energies of conducting compounds' boundaries have no lab check, as we found no usable measurement.", "our_tests": "These are of samples from all our crystals. Of 62 boundaries searched again, about three times as long and from other seeds, 4 fell by 3 to 5% in energy and no other by over 1%. In 30, grains 1.7 times as thick changed the energy by 1.3% on average (at most 6.5%), and the excess volume by 0.03 Å (10% of its mean). Relaxing 13 again, with no symmetry and the program's own tolerances and test for saddles, left 12 within 0.5%, while one grain of the other transformed. On six, VASP's r²SCAN was within 3% of our DFT code's in the work of separation, and in the energy within 4%, or 0.003 J/m² for a twin of 0.02.", "doubts": ["Its work of separation is an upper bound, as a larger repeat or a further search may find a weaker cut.", "Some of these results are doubtful; see the notes after them."], "geometry": {"relation": "The upper grain is the lower one turned by 180° about the boundary's normal.", "disorientation_deg": 17.9, "lower_grain's_directions": {"x": "[-111]", "y": "[4 -7 11]"}, "r²SCAN_lattice_constants_A": [2.864, 2.864, 2.864], "in_series": ["symmetric tilt about [-111], at 17.9° (the tilt angle, which is 0° on (110))"]}, "boundary_energy_J_m2": {"r²SCAN": 1.191, "PBEsol": 1.115, "RPBE": 0.976}, "work_of_separation_J_m2": {"r²SCAN": 2.66, "PBEsol": 2.81, "RPBE": 2.15}, "agreement": "The methods agree on the sign of the boundary's energy, and span 18% of r²SCAN's value. The methods agree on the sign of the work of separation, and span 25% of r²SCAN's value.", "r²SCAN_form": {"about": "A bond joins unlike atoms within 3.1 Å, so any between like atoms go uncounted. An atom is disturbed if its nearest shells, of twelve or more atoms, lie, as a root mean square, over a tenth of the shortest bond from their places in either grain. A hole's radius is the distance from its middle to the nearest nucleus. Counts are for one boundary.", "excess_volume_A3_per_A2": 0.18, "repeat_in_coincidence_cells": 1, "repeat's_area_A2": 64.6, "the_boundary's_plane_is": "no mirror or glide plane", "disturbed_atoms_per_nm2": 44.9, "net_bonds_missing_per_nm2": 13.9, "bonds_cut_in_separation_per_nm2": 29.4, "shortest_distances_A": {"bicrystal": {"Al–Al": 2.62, "Al–Ni": 2.3, "Ni–Ni": 2.51}, "bulk": {"Al–Al": 2.86, "Al–Ni": 2.48, "Ni–Ni": 2.86}}, "roomiest_hole's_radius_A": {"bicrystal": 1.87, "bulk": 1.6}}, "r²SCAN_sites": {"about": "The 12 most disturbed of the boundary's unlike sites, and then the bulk's.", "columns": ["element", "height_over_the_boundary_A", "in_each_repeat", "bonds", "shortest_bond_A", "mean_bond_A", "voronoi_volume_A3"], "rows": [["Ni", 0.21, 1, 6, 2.34, 2.5, 12.4], ["Al", 0.14, 1, 6, 2.3, 2.48, 12.8], ["Al", 0.98, 1, 7, 2.32, 2.43, 11.7], ["Ni", 0.99, 1, 7, 2.33, 2.43, 11.5], ["Ni", -0.47, 1, 6, 2.47, 2.53, 13.8], ["Ni", -1.86, 1, 7, 2.3, 2.41, 11.3], ["Al", -1.84, 1, 7, 2.34, 2.44, 11.6], ["Ni", -0.69, 1, 7, 2.31, 2.4, 11.0], ["Al", -0.7, 1, 7, 2.33, 2.41, 11.2], ["Ni", 1.9, 1, 7, 2.46, 2.52, 13.0], ["Al", 1.83, 1, 8, 2.46, 2.53, 12.7], ["Ni", 2.64, 1, 7, 2.37, 2.46, 11.5], ["Ni", "bulk", null, 8, 2.48, 2.48, 11.7], ["Al", "bulk", null, 8, 2.48, 2.48, 11.7]]}, "r²SCAN_other_forms": [{"repeat_in_coincidence_cells": 1, "boundary_energy_J_m2": 1.221, "excess_volume_A3_per_A2": 0.27}, {"repeat_in_coincidence_cells": 1, "boundary_energy_J_m2": 1.246, "excess_volume_A3_per_A2": 0.25}], "r²SCAN_structure": {"about": "The relaxed bicrystal, in Cartesian Å. One boundary lies at z = 12.91, and the other at about 0.", "cell": [[4.96, 0.0, 0.0], [1.653, 13.019, 0.0], [0.0, 0.0, 25.814]], "atoms": ["Al 0.75 4.76 0.14", "Ni 3.21 4.77 0.21", "Al 4.13 6.84 0.98", "Ni 1.64 6.83 0.99", "Ni 3.36 9.18 1.27", "Al 5.84 9.20 1.27", "Ni 4.93 11.53 1.31", "Al 2.46 11.53 1.32", "Ni 4.93 0.87 1.36", "Al 2.43 0.85 1.43", "Al 4.11 3.15 1.83", "Ni 1.65 3.20 1.90", "Ni 3.17 5.40 2.64", "Al 0.73 5.41 2.68", "Al 2.51 7.76 3.05", "Ni 5.00 7.76 3.06", "Al 4.22 10.13 3.30", "Ni 1.76 10.13 3.30", "Al 5.81 12.43 3.42", "Ni 3.34 12.44 3.43", "Al 0.76 1.68 3.69", "Ni 3.24 1.67 3.71", "Ni 4.79 3.88 4.24", "Al 2.34 3.90 4.28", "Al 4.09 6.25 4.76", "Ni 1.62 6.26 4.79", "Al 5.88 8.65 5.14", "Ni 3.42 8.66 5.14", "Ni 5.09 10.98 5.40", "Al 2.60 10.98 5.42", "Ni 4.94 0.23 5.61", "Al 2.46 0.22 5.66", "Ni 1.46 2.46 6.01", "Al 3.97 2.45 6.02", "Al 0.71 4.77 6.48", "Ni 3.18 4.78 6.49", "Al 2.51 7.14 6.89", "Ni 4.99 7.13 6.90", "Ni 1.81 9.51 7.25", "Al 4.28 9.50 7.26", "Al 5.90 11.80 7.56", "Ni 3.44 11.79 7.64", "Al 0.75 1.00 7.89", "Ni 3.22 0.98 7.94", "Al 2.29 3.24 8.17", "Ni 4.73 3.28 8.19", "Ni 1.65 5.66 8.66", "Al 4.13 5.68 8.70", "Ni 3.39 8.00 9.02", "Al 5.88 7.98 9.03", "Ni 5.22 10.37 9.39", "Al 2.67 10.37 9.42", "Ni 1.69 12.58 9.83", "Al 4.19 12.50 9.95", "Ni 1.57 1.72 10.10", "Al 4.06 1.78 10.10", "Ni 3.11 4.05 10.23", "Al 0.69 4.05 10.24", "Al 2.61 6.63 10.92", "Ni 5.14 6.68 11.02", "Ni 1.83 8.93 11.05", "Al 4.27 8.97 11.07", "Al 5.87 11.03 11.99", "Al 0.91 0.22 12.14", "Ni 3.40 0.30 12.16", "Al 2.50 2.59 12.19", "Ni 5.01 2.56 12.19", "Al 4.11 4.84 12.20", "Ni 1.61 4.82 12.21", "Ni 3.34 10.83 12.44", "Al 5.86 8.26 13.04", "Ni 3.41 8.25 13.12", "Al 2.49 6.18 13.89", "Ni 4.97 6.19 13.89", "Ni 3.25 3.84 14.17", "Al 0.78 3.82 14.18", "Ni 1.68 1.49 14.22", "Al 4.15 1.49 14.23", "Ni 1.68 12.15 14.27", "Al 4.18 12.17 14.33", "Al 2.50 9.87 14.73", "Ni 4.96 9.82 14.81", "Ni 3.44 7.62 15.55", "Al 5.89 7.61 15.59", "Al 4.10 5.26 15.96", "Ni 1.61 5.26 15.97", "Al 2.39 2.89 16.21", "Ni 4.85 2.89 16.21", "Al 0.81 0.59 16.33", "Ni 3.28 0.58 16.34", "Al 5.85 11.34 16.59", "Ni 3.38 11.35 16.62", "Ni 1.82 9.14 17.15", "Al 4.27 9.12 17.19", "Al 2.53 6.76 17.67", "Ni 5.00 6.76 17.69", "Al 0.73 4.37 18.04", "Ni 3.19 4.36 18.05", "Ni 1.52 2.04 18.31", "Al 4.02 2.04 18.33", "Ni 1.68 12.79 18.52", "Al 4.16 12.80 18.57", "Ni 5.16 10.56 18.92", "Al 2.64 10.57 18.93", "Al 5.91 8.25 19.39", "Ni 3.43 8.24 19.40", "Al 4.10 5.88 19.80", "Ni 1.62 5.89 19.81", "Ni 4.80 3.51 20.16", "Al 2.33 3.52 20.17", "Al 0.72 1.22 20.47", "Ni 3.17 1.23 20.54", "Al 5.86 12.02 20.80", "Ni 3.39 12.04 20.84", "Al 4.32 9.77 21.08", "Ni 1.88 9.74 21.10", "Ni 4.96 7.36 21.57", "Al 2.49 7.34 21.61", "Ni 3.22 5.02 21.92", "Al 0.74 5.03 21.94", "Ni 1.40 2.65 22.30", "Al 3.95 2.65 22.33", "Ni 4.92 0.43 22.74", "Al 2.42 0.51 22.86", "Ni 5.04 11.30 23.00", "Al 2.55 11.24 23.00", "Ni 3.50 8.97 23.14", "Al 5.93 8.97 23.15", "Al 4.00 6.38 23.83", "Ni 1.47 6.34 23.93", "Ni 4.79 4.09 23.96", "Al 2.34 4.05 23.97", "Al 0.75 1.99 24.89", "Al 5.70 12.79 25.05", "Ni 3.22 12.72 25.07", "Al 4.12 10.43 25.09", "Ni 1.60 10.46 25.10", "Al 2.50 8.18 25.11", "Ni 5.00 8.20 25.12", "Ni 3.27 2.19 25.35"]}, "notes_on_the_results": {"doubts": ["Few or none of the search's random starts led straight to this form, so a lower one may well exist.", "The grains are distorted even in their middles (an atom's neighbours lie up to 0.15 Å from their places), so the two boundaries interact. ", "Its other forms may differ from it only in their grains' thickness."]}, "run_times": ["search for the boundary's low forms, on the learned potential NEP89 (in LAMMPS) and the learned potential PET-MAD, 4 runs: 1,327 to 2,068 s each on 16 vCPUs (AMD EPYC).", "r²SCAN relaxation of the bulk, in our DFT code (2 atoms): 13 s on 16 vCPUs (AMD EPYC).", "r²SCAN relaxation of one form of the boundary, with single points of it and of the perfect crystal, in our DFT code, 3 runs (132 to 144 atoms): 201 to 335 s each on 32 vCPUs (AMD EPYC).", "r²SCAN single points of the bicrystal and the perfect crystal, in our DFT code, 3 runs (132 to 144 atoms): 832 to 920 s each on 32 vCPUs (AMD EPYC, Intel Xeon).", "search for the weakest cut, on the learned potential PET-MAD (140 atoms): 120 s on 16 vCPUs (AMD EPYC).", "r²SCAN relaxation and single point of the cleaved cell, in our DFT code (140 atoms): 561 s on 32 vCPUs (AMD EPYC).", "PBEsol relaxation of the bulk, in our DFT code (2 atoms): 12 s on 16 vCPUs (AMD EPYC).", "PBEsol single points of the bicrystal and the perfect crystal, in our DFT code (140 atoms): 325 s on 32 vCPUs (Intel Xeon).", "PBEsol single point of the cleaved cell, in our DFT code (140 atoms): 567 s on 32 vCPUs (Intel Xeon).", "RPBE relaxation of the bulk, in our DFT code (2 atoms): 17 s on 16 vCPUs (AMD EPYC).", "RPBE single points of the bicrystal and the perfect crystal, in our DFT code (140 atoms): 235 s on 32 vCPUs (AMD EPYC).", "RPBE single point of the cleaved cell, in our DFT code (140 atoms): 417 s on 32 vCPUs (AMD EPYC)."]}